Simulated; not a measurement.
{"film": "amorphous InGaZnO₄ of low density (5.24 g/cm³)", "defect": "one Cl in place of an O", "series": "Cl atoms in place of O in amorphous InGaZnO₄ of low density (5.24 g/cm³), from site to site", "method": "Plane-wave PAW DFT in our DFT code, at the one k-point (¼, ¼, ¼) and at the film's own fixed lattice. r²SCAN found the structures, with the middle of a smooth cutoff at 330 eV in the searches and then at 540 eV. HSE06, DD-PBE0 and HISS are single points at those structures, at 510 eV. DD-PBE0 has 1/ε∞ = 0.307 of exact exchange, by the film's calculated ε∞, and HISS is a double range-separated hybrid. An even number of electrons was relaxed without spin, and then tested for a lower magnetic state in r²SCAN, but not in the hybrids. \"HSE06, relaxed\" is no single point, but has each structure converged again in HSE06. At each charge DFT relaxed starting structures about the site. Where a first round of those gave a form of the wanted sort, with an even number of electrons, a learned potential proposed more. The lowest form of that sort was taken, which needn't be the lowest in the cell. Where hops were searched, it then settled, step by step, into any lower minimum that it reaches with its charge kept, either over less than 0.2 eV or, if that minimum is no hop away, by a way no higher than its lowest hop. The film wasn't annealed about it. At +1 it's the ion Cl⁻ at the chosen O's site, or within 2.5 Å of it. At −1, r²SCAN searched for a form that traps two further electrons on metals, of which one lies within 4.2 Å of that site or of the ion. Where there is none, or the level (+1/−1) lies over the conduction edge, it's a shallow donor as far as this search shows, and any such trap is at most metastable. Its starts had the ion at or beside its site, so that form and level are for an ion that has had no time to diffuse away. Parting into a neutral vacancy and a distant ion is often lower, and is estimated apart, where both were calculated. That adds the vacancy's formation energy to that of the added ion that is its cell's lowest in r²SCAN, with no interaction or barrier. Charge 0 wasn't searched, since all three traps of one electron that we tested gave it to the band in a larger cell. A hop moves the defect by over 1.5 Å, or changes which anions are bonded to each other. It keeps its charge all the way, and in r²SCAN has a barrier back of at least 0.15 eV. Ways on which the charge leaves for a band weren't aimed at, and don't count. A move of under 2.5 Å counts only if the ion both loses a metal and gains one. Changing places with an O was hardly searched. A hop may only cross the void that it's in, and leaving that can take several times as much, so the lowest doesn't show how mobile it is. Its hops were aimed at places between the film's atoms. Most leave its own site vacant, though an O may move in. Those by way of a second vacancy, which may be far lower, weren't searched. A hop's barrier is r²SCAN's highest saddle over the start, with no zero-point energy or correction for images. Where it has several, those within 0.1 eV of that one were tested too, and some lower ones, as where its prefactor is large. Its rate adds the waiting time over any of them that lengthens the wait by a quarter or more in some method. An untested one may still be the slowest. A rate is along that one way, and counts no time in any minimum but the start. A hop's end may fall further. A single hop may be undone, so these aren't the activation energies of diffusion. Climbing-image nudged elastic bands (NEBs) ran towards the likeliest neighbouring minima. A saddle was sought at each hump, and any that converged was relaxed down both sides, until saddles, or NEBs with no hump, joined the two ends, or a few rounds had run. The lowest hops found are given, with each sort of end in turn. Rates are from harmonic transition-state theory with quantum modes and no thermal expansion, times Skodje and Truhlar's tunnelling factor for a parabolic barrier. A prefactor is one saddle's rate divided by exp(−barrier/kT), so it includes the zero-point energy, which the barrier leaves out. Every method's rate has r²SCAN's prefactor, in which any other mode within 15 cm⁻¹ of zero counts as 15. The modes are the whole cell's, at the lower cutoff. Structures and charges are r²SCAN's. A way that was still unjoined after a few rounds of NEBs was dropped, unless those put it under every joined hop, in which case more were run. In, Ga and Zn count as bonded to O, F or N within 2.65, 2.35 and 2.5 Å, and to Cl within 0.35 more. Two anions are bonded within 2.1 Å, or 2.3 with Cl. A metal's count of O leaves out an added O₂. Its bond to O is broken or made if it passes that length by 0.15 Å on both sides.", "film's_making": "The film is modelled by 8 cubic, periodic and stoichiometric cells of 168 atoms, with no surface and no hydrogen of their own. A learned potential cooled each from a melt, at 10 K/ps from 1,900 to 700 K, in a swollen box that it then released, which left it less dense, with wider voids. r²SCAN relaxed the cells to zero pressure, though a cube keeps a shear stress of about 1 GPa, and aged them: it put a vacancy (neutral, and +2) or a proton at each O, or a hydride beside each metal atom, relaxed, undid that and relaxed again, and kept any form that was over 0.04 eV lower with no O–O or metal–metal bond. A wider search can still find lower ones. A sputtered or ALD film isn't made so, and its structure may differ.", "known_errors": "At 14 sites of seven such defects in two compositions, r²SCAN's search was repeated with about twice the starts and paths. Two, of F and Cl in an O's place, found lower starts and hadn't ended. Of the others' 14 lowest barriers, eight stayed within 0.05 eV, and six fell, by 3 to 23%, so a lower hop is often missed. Converged again in cells four times as large, in r²SCAN at the lower cutoff, 13 barriers moved by 0.06 eV (root mean square; 4% of their mean), and one of them by about 20%. Another, which moves 26 atoms, didn't converge there. At the same structures, 94 r²SCAN barriers, none of them O₂'s, differed in VASP by 0.05 eV (root mean square; 4% of their mean), and the oxide ion's by 9%. Against the RPA at the same structures, 131 barriers of F, Cl, N₂ and the oxide ion differed by 8% in r²SCAN, 4% in HSE06, 5% in DD-PBE0 and 14% in HISS (root mean squares, over their mean of 1.3 eV). These defects' prefactors weren't tested, and nor was the harmonic approximation.", "lab_check": "We know of no measured barrier or rate that is surely this defect's, so these values are unchecked.", "cell": {"atoms": "In24 Ga24 Zn24 O96", "side_Å": 13.11, "film's_density_g/cm³": 5.24}, "site": "cell 2, site 117 (In2Zn2), an O that was chosen at random, apart from its cell's others", "charges": [{"charge": "+1", "start": {"it_is": "a chloride ion", "its_anions": [{"atom": "Cl", "its_metals_(and_how_many_O_each_has)": "Zn at 2.39 Å (3 O), Zn at 2.54 Å (3 O), In at 2.55 Å (5 O)", "Bader_charge_e": -0.62}]}, "search": "18 relaxations at neighbouring places, 18 NEBs and 14 saddles, some of which may be the same", "hops": [{"hop": "Cl moves to another place", "its_move_Å": 7.25, "its_metals": {"kept": "none", "lost": "InZn2", "gained": "In2"}, "from_its_site_at_the_start_and_the_end_Å": [0.7, 6.7], "an_O_ends_within_1_Å_of_where_it_was": false, "saddles_on_the_way": 2, "film's_change": {"furthest_move": "Cl by 7.25 Å", "move_over_0.5_Å": "1 Cl, 1 Zn and 6 O", "bonds_broken": "1 In–O and 2 Zn–O", "bonds_made": "2 In–O, 2 Ga–O and 5 Zn–O"}, "saddle": {"its_unstable_mode_moves_most": "Cl", "its_anions": [{"atom": "Cl", "its_metals_(and_how_many_O_each_has)": "Zn at 2.24 Å (4 O), In at 2.57 Å (6 O)", "Bader_charge_e": -0.61}], "atoms_within_3.5_Å_of_the_moving_Cl_xyz": "Cl 0.00 0.00 0.00; Zn 2.18 0.43 0.30; In -0.37 -0.33 2.53; O -1.84 -1.35 1.22; O -1.07 2.07 -1.61; O 1.98 1.52 -1.43; O 2.08 -0.40 2.05; Zn -2.92 0.36 0.68; O -2.89 -0.14 -1.15; In -0.55 -3.05 0.67; Ga 0.58 2.69 -1.89; O 3.01 -0.99 -1.24", "imaginary_wavenumber_cm⁻¹": 94}, "end": {"it_is": "a chloride ion", "its_anions": [{"atom": "Cl", "its_metals_(and_how_many_O_each_has)": "In at 2.53 Å (4 O), In at 2.76 Å (5 O)", "Bader_charge_e": -0.66}]}, "end_over_the_start_eV": {"r²SCAN": 0.26, "HSE06": 0.49, "DD-PBE0": 0.64, "HISS": 0.96, "HSE06, relaxed": 0.52}, "barrier_eV": {"r²SCAN": 1.72, "HSE06": 1.98, "DD-PBE0": 2.11, "HISS": 2.45, "HSE06, relaxed": 1.98}, "barrier's_range_across_methods": {"eV": 0.73, "percent_of_their_mean": 36}, "zero-point_change_eV": -0.11, "rates": {"100 °C": {"prefactor_THz": 7.7, "log10_of_the_rate_per_second": {"r²SCAN": -10.3, "HSE06": -13.8, "DD-PBE0": -15.5, "HISS": -20.2, "HSE06, relaxed": -13.9}, "range_in_decades": 9.9}, "250 °C": {"prefactor_THz": 4.4, "log10_of_the_rate_per_second": {"r²SCAN": -3.9, "HSE06": -6.4, "DD-PBE0": -7.6, "HISS": -11.0, "HSE06, relaxed": -6.5}, "range_in_decades": 7.0}, "400 °C": {"prefactor_THz": 3.4, "log10_of_the_rate_per_second": {"r²SCAN": -0.3, "HSE06": -2.3, "DD-PBE0": -3.2, "HISS": -5.8, "HSE06, relaxed": -2.3}, "range_in_decades": 5.5}}}], "barriers_of_the_other_hops_that_were_found,_in_r²SCAN_at_the_lower_cutoff_eV": [2.13]}], "note_on_the_runs": "A run of rough relaxations has up to four, with the time of all and the steps of the longest.", "run_times": ["rough r²SCAN relaxations of a search, in our DFT code, 5 runs (168 atoms): 553 to 1,491 s each on 4 vCPUs (AMD EPYC, Intel Xeon).", "rough r²SCAN bands, with their saddles and descents, in our DFT code, 18 runs (168 atoms): 398 to 7,711 s each on 4 vCPUs (AMD EPYC, AMD EPYC 9755, Intel Xeon).", "r²SCAN saddle search and single point, in our DFT code (168 atoms): 391 s on 8 vCPUs (AMD EPYC 9755).", "single points in HSE06, DD-PBE0, HISS, with the search for lower states, in our DFT code, 2 runs (168 atoms): 43 to 44 s each on one H100.", "HSE06 saddle search and single point, in our DFT code (168 atoms): 46 s on one H100.", "r²SCAN relaxation and single point, in our DFT code (168 atoms): 359 s on 8 vCPUs (AMD EPYC 9755).", "HSE06 relaxation and single point, in our DFT code (168 atoms): 24 s on one H100.", "the whole cell's rough r²SCAN force constants, by finite differences, in our DFT code, 2 runs (168 atoms): 194 to 211 s each on one H100."]}